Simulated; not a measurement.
{"formula": "Y6Ir2Ga", "space_group": "Immm", "property": "orbital make-up of the electronic states", "method": {"name": "r²SCAN, with Löwdin's projections of the states", "program": "our DFT code", "known_error": "In our tests on 61 crystals, our DFT code and VASP agreed within 0.05 eV on a centre and 1 point on a share nine times in ten, but another choice of orbitals often changes a share by 10 to 60% of itself, and typically moves a centre by 0.1 eV, or by 0.3 for an early metal's d and 0.7 for a metal's p."}, "notes": ["Our DFT code projects the states on free atoms' orbitals, made orthogonal by Löwdin's method, and our own script averages over energy, so counts and shares are approximate.", "A shell's centre is the mean energy of the middle 80% of its filled states, over all its element's atoms, and its marks are the means around their 10% and 90% points. Its count includes its share of the bonds, so a formally empty shell has one too.", "Energies are from the Fermi level, and states are counted down to −12 eV, or −17 for Y 4d, Ga 4s and Ga 4p. A shell may have gaps between its marks, so its centre is a mean and needn't be a level. Weight in a distant band can pull a mark far out, and the centre too.", "Densities of states are of both spins, and are converged to about 5%, except beside narrow peaks and in dips. Those at the Fermi level are averaged over about 0.1 eV, so beside a steep edge they take in its tail.", "The rest of the states lies in shells that aren't named, such as most elements' outer s, or in no orbital, as between the atoms. Most metals' empty p shells aren't projected on, so their neighbours' counts and shares take in part of that weight.", "The d shell of Y is wide enough to take in part of the neighbours' states, so its weight in the filled states and at the Fermi level can be too high.", "These states are calculated without spin–orbit coupling, which would split Ir 5d."], "structure": {"cell": {"a": 9.381, "b": 9.599, "c": 10.219}, "sites": [["Y", "8l", 0, 0.303, 0.2401], ["Y", "8m", 0.1903, 0, 0.1686], ["Y", "8n", 0.2794, 0.3218, 0], ["Ir", "4g", 0, 0.1697, 0], ["Ir", "4i", 0, 0, 0.3719], ["Ga", "2b", 0, 0.5, 0.5], ["Ga", "2d", 0.5, 0, 0.5]], "relaxed_in": "r²SCAN", "starting_structure": "a guess, made by putting other elements into another crystal's structure, and relaxing or resizing it with learned potentials"}, "values": {"filled_shells": {"Y 4d": {"electrons_per_atom": 2.0, "centre_eV": -1.79, "lower_mark_eV": -4.0, "upper_mark_eV": -0.2}, "Ir 5d": {"electrons_per_atom": 8.1, "centre_eV": -2.8, "lower_mark_eV": -3.8, "upper_mark_eV": -1.4}, "Ga 4s": {"electrons_per_atom": 1.2, "centre_eV": -6.1, "lower_mark_eV": -6.9, "upper_mark_eV": -3.4}, "Ga 4p": {"electrons_per_atom": 2.6, "centre_eV": -1.64, "lower_mark_eV": -3.4, "upper_mark_eV": -0.5}}, "states_at_the_fermi_level_per_eV_per_atom": 0.67, "mean_states_per_eV_per_atom_in_ranges_from_the_fermi_level": {"−1.5 to 0 eV": 0.76, "−0.3 to 0 eV": 0.81, "0 to 0.3 eV": 0.61, "0 to 1.5 eV": 0.97}, "shares_at_the_fermi_level_percent": {"Y 4d": 72, "Ga 4p": 5, "Ir 5d": 5, "the rest": 17}, "states_at_the_fermi_level_per_eV_per_atom_of_its_element": {"Y 4d": 0.72, "Ir 5d": 0.16, "Ga 4s": 0.025, "Ga 4p": 0.32}}, "ground_state": {"method": "r²SCAN", "program": "our DFT code", "energy_above_hull_meV_per_atom": 42, "magnetic_order": "none"}, "notes_on_the_results": {"notes": ["Within 1.5 eV of the Fermi level the density of states, per eV and atom and averaged over about 0.1 eV, is highest (1.53) at +1.30 eV. Within 1.5 eV of the Fermi level it is lowest (0.50) at −1.15 eV."]}, "run_times": {"this_property": ["Our DFT code, r²SCAN single point with density of states (18 atoms, 6×6×6 k-mesh, 10×10×10 k-mesh for the density of states): 1.8 min on 16 vCPUs (Intel Xeon)."]}}